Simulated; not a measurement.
{"material": "P3₁21 AlPO₄(0001) on P6₃/mmc Sc₂O₂S(0001)", "family": "junctions of semiconductors and insulators", "design": {"substrate": "Sc2O2S", "film": "AlPO4", "fit": 1}, "method": "One abrupt interface between two stoichiometric slabs in vacuum, at 0 K, with the film strained to the substrate. Indices are on the axes of each space group's standard setting. Each crystal was relaxed beforehand in r²SCAN+rVV10 in VASP. The learned potential PET-MAD ranked its faces and endings, and with D3 chose the arrangement, and but for magnetic metals and some other magnets set the film's thinning and inner displacements and each slab's far face, which DFT holds as they are. r²SCAN+rVV10 in our DFT code (PAW, 480 eV, dipole correction) relaxed up to 6 Å on each side of the interface, and the same atoms of each slab alone, for up to three pairs of endings. The values are those of the pair with the highest work of separation less the cost of its two cuts, which is the potential's less what the bare slabs gain in DFT. That pair's bare film is then compared, by its shape, with a table, made once beforehand, of the substrates that this library's calculations relaxed for the same cut of its face. Here the most like of them lies clearly above the lowest in a cell that tiles this one, of those with no more paired anions. So the film is also started from that lowest slab, strained to fit, and relaxed and run in the same way as the search's. It ends 0.24 J/m² lower, so the work of separation, the film's bare levels and the dipole are that film's. The field that carries the film's band edges to the interface in the joined cell is still fitted with the search's own film. Band edges are those of the unstrained bulk crystals in HSE06, plus any spin–orbit shift, lined up by the atoms' potentials in each slab's middle, and followed to the interface along any field there.", "check_against_measurements": {"summary": "The valence offsets were compared with published measurements on 103 pairs, whatever face was measured, and the conduction offsets on 40, many of them derived from measured gaps. They were 0.91 and 0.93 eV off (root mean square). Half of the valence offsets were within 0.38 eV, but 19 missed by over 1 eV, and the worst by 3.9 eV. Sorted afterwards, those with a face that is said to be made neutral by a partly filled plane, or with a warning of a field, did no better than predicting no change, and those with a gap of over 6 eV were about 1.2 eV off. The work and the dipole are unchecked. About a fifth of the library was added after this comparison: most of its magnets, ordered alloys and semimetals, every crystal of over 24 atoms, and those with Pr, Nd or a noble gas.", "properties": {"valence offset": {"bar": "missed, with a mean error in a change of 0.92 eV, against a bar of 0.35 and 1.76 for predicting no change", "least_change_taken_as_resolved": "0.95 eV"}, "conduction offset": {"bar": "missed, with a mean error in a change of 0.70 eV, against a bar of 0.35 and 1.42 for predicting no change", "least_change_taken_as_resolved": "0.95 eV"}}}, "warnings": ["Nothing tests how far the two crystals would react in time, or whether this interface could be grown. Other faces, endings or oxygen contents can give very different values."], "caution": "Some of these results are doubtful; see the notes after them.", "substrate": {"formula": "Sc2O2S", "space_group": "P6_3/mmc", "lattice_lengths_A": [3.527, 3.527, 12.538], "face": "(0001)", "cells_in_the_ending": 1, "outer_planes_before_relaxing": "O, Sc at 0.5 Å, S at 2.3 Å", "on_the_relaxed_bare_face": "each element's outermost atom lies at a depth of 0.0 Å for O, 0.6 Å for Sc and 2.4 Å for S", "hse06_gap_eV": 3.24, "r2scan_rvv10_gap_without_spin_orbit_coupling_eV": 2.39, "spin_orbit_coupling_included": false, "bare_ionisation_energy_eV": 5.94, "bare_electron_affinity_eV": 2.7}, "film": {"formula": "AlPO4", "space_group": "P3_121", "lattice_lengths_A": [4.892, 4.892, 10.883], "face": "(0001)", "cells_in_the_ending": 2, "outer_planes_before_relaxing": "Al, O₂ at 0.7 Å, O₂ at 1.3 Å, P₂ at 1.8 Å", "on_the_relaxed_bare_face": "each element's outermost atom lies at a depth of 0.0 Å for O, 0.7 Å for Al and 1.1 Å for P", "note": "The lattice lengths are the unstrained crystal's, and the bare levels the strained film's.", "hse06_gap_eV": 7.84, "r2scan_rvv10_gap_without_spin_orbit_coupling_eV": 6.56, "spin_orbit_coupling_included": false, "bare_ionisation_energy_eV": 9.75, "bare_electron_affinity_eV": 1.91}, "fit": "4 cells of AlPO₄(0001) on 7 of Sc₂O₂S(0001), with [1-210] along [5-4-10], in 75.4 Å² and 249 atoms; the film is strained by −4.6% and −4.6% in the plane and +2.1% along its normal", "values": {"valence_offset_eV": -2.82, "conduction_offset_eV": 1.78, "work_of_separation_J_per_m2": 1.14, "shortest_distance_across_A": 1.73, "interface_dipole_eV": 0.99, "alignment": "straddling (type I), with the lower conduction edge in Sc₂O₂S and the higher valence edge in Sc₂O₂S"}, "standard_errors": {}, "definitions": {"valence_offset_eV": "The film's valence edge less the substrate's.", "conduction_offset_eV": "The film's conduction edge less the substrate's.", "work_of_separation_J_per_m2": "The energy to part the interface into two relaxed slabs, with the film still strained.", "shortest_distance_across_A": "The shortest distance between an atom of the substrate and one of the film.", "interface_dipole_eV": "How far joining raises the film's levels against the substrate's, from where a common vacuum level puts them."}, "search": ["the learned potential PET-MAD, with D3's dispersion, relaxed 32 placings, and has a work of separation of 1.47 J/m² for this one, against its own bare slabs", "Sc₂O₂S ends, before relaxing and in one cell of its face, in O, Sc at 0.5 Å, S at 2.3 Å", "AlPO₄(0001) is made neutral by a partly filled outer plane, and ends, before relaxing and in 2 cells of its face, in Al, O₂ at 0.7 Å, O₂ at 1.3 Å, P₂ at 1.8 Å", "AlPO₄ is chiral, and the search may have laid it in either hand"], "other_endings": [], "bonding": "shortest distance across 1.73 Å (Al–O, the film's atom first); contacts within 1.17 times their covalent radii and 0.7 Å of both atoms' shortest: Al–O 4.0 per nm² at 1.73–1.82 Å, O–Sc 6.6 per nm² at 2.09–2.58 Å", "structure": {"cell_A": [[-1.764, 9.164, 0.0], [-7.055, -6.11, 0.0], [0.0, 0.0, 53.76]], "symbols": "O Sc S Sc O O Sc S Sc O O Sc S Sc O O Sc S Sc O O Sc S Sc O O Sc S Sc O O Sc S Sc O O Sc S Sc O O Sc S Sc O O Sc S Sc O O Sc S Sc O O Sc S Sc O O Sc S Sc O O Sc S Sc O O Sc S Sc O O Sc S Sc O O Sc S Sc O O Sc S Sc O O Sc S Sc O O Sc S Sc O O Sc S Sc O Al O O O O P P O O O O Al Al O O O O P P O O O O Al Al O O O O P P O O O O Al Al O O O O P P O O O O Al Al O O O O P P O O O O Al Al O O O O P P O O O O Al Al O O O O P P O O O O Al Al O O O O P P O O O O Al Al O O O O P P O O O O Al Al O O O O P P O O O O Al Al O O O O P P O O O O Al Al O O O O P P O O O O Al", "substrate_atoms": 105, "positions_from_the_learned_potential_A": [[-5.29, -1.02, 6.83], [-3.53, -2.04, 7.41], [-5.3, -3.06, 9.19], [-3.53, -2.04, 10.98], [-5.3, -1.02, 11.49], [-3.53, -2.04, 13.13], [-5.29, -1.02, 13.65], [-5.29, -3.05, 15.44], [-5.29, -1.02, 17.23], [-3.53, -2.04, 17.76], [-5.28, -1.03, 19.38], [-3.52, -2.04, 19.9], [-5.24, -3.1, 21.68], [-3.46, -1.9, 23.52], [-5.19, -0.93, 23.79], [-7.06, 2.04, 6.83], [-5.3, 1.02, 7.41], [-7.06, -0.0, 9.19], [-5.29, 1.02, 10.98], [-7.06, 2.04, 11.49], [-5.29, 1.02, 13.13], [-7.05, 2.04, 13.65], [-7.05, -0.0, 15.44], [-7.05, 2.04, 17.23], [-5.29, 1.02, 17.76], [-7.06, 2.02, 19.39], [-5.29, 1.01, 19.89], [-7.1, -0.07, 21.67], [-5.37, 1.03, 23.32], [-7.1, 1.97, 23.88], [-3.53, 2.04, 6.83], [-1.77, 1.02, 7.41], [-3.53, -0.0, 9.19], [-1.77, 1.02, 10.98], [-3.53, 2.04, 11.49], [-1.76, 1.02, 13.13], [-3.53, 2.04, 13.65], [-3.53, -0.0, 15.44], [-3.53, 2.04, 17.23], [-1.76, 1.02, 17.76], [-3.54, 2.05, 19.38], [-1.75, 1.02, 19.9], [-3.5, 0.01, 21.63], [-1.91, 1.08, 23.47], [-3.73, 2.07, 23.86], [-5.29, 5.09, 6.83], [-3.53, 4.07, 7.41], [-5.3, 3.05, 9.19], [-3.53, 4.07, 10.98], [-5.3, 5.09, 11.49], [-3.53, 4.07, 13.13], [-5.29, 5.09, 13.65], [-5.29, 3.05, 15.44], [-5.29, 5.09, 17.23], [-3.53, 4.07, 17.76], [-5.27, 5.11, 19.39], [-3.53, 4.08, 19.91], [-5.32, 3.11, 21.67], [-3.4, 3.98, 23.52], [-5.56, 5.26, 24.32], [-7.06, -4.07, 6.83], [-7.06, 4.07, 7.41], [-0.0, -0.0, 9.19], [-7.06, 4.07, 10.98], [-7.06, -4.07, 11.49], [-7.05, 4.07, 13.13], [-7.05, -4.07, 13.65], [0.0, 0.0, 15.44], [-7.05, -4.07, 17.23], [-7.05, 4.07, 17.76], [-7.05, -4.05, 19.36], [-7.07, 4.07, 19.9], [-0.03, 0.05, 21.65], [-7.14, 3.94, 23.42], [-7.01, -4.14, 24.12], [-1.77, 5.09, 6.83], [-7.06, -2.04, 7.41], [-1.77, 3.05, 9.19], [-7.06, -2.04, 10.98], [-1.77, 5.09, 11.49], [-7.05, -2.04, 13.13], [-1.76, 5.09, 13.65], [-1.76, 3.05, 15.44], [-1.76, 5.09, 17.23], [-7.05, -2.04, 17.76], [-1.78, 5.1, 19.39], [-7.06, -2.03, 19.88], [-1.75, 3.06, 21.66], [-6.83, -2.04, 23.35], [-1.6, 3.95, 24.45], [-1.77, -1.02, 6.83], [-1.77, 7.13, 7.41], [-3.53, 6.11, 9.19], [-1.77, 7.13, 10.98], [-1.77, -1.02, 11.49], [-1.76, 7.13, 13.13], [-1.76, -1.02, 13.65], [-3.53, 6.11, 15.44], [-1.76, -1.02, 17.23], [-1.76, 7.13, 17.76], [-1.76, -1.05, 19.4], [-1.76, 7.13, 19.96], [-3.47, 6.07, 21.91], [-1.86, 7.34, 24.41], [-1.77, -0.85, 24.06], [-2.19, 7.85, 46.22], [-0.18, 0.38, 46.67], [-4.1, -1.37, 46.93], [-6.75, -3.44, 45.42], [-3.46, -0.14, 45.11], [-6.84, -4.98, 45.32], [-3.42, -1.64, 45.55], [-7.21, 3.74, 44.86], [-6.34, -0.58, 45.55], [-0.82, 0.46, 44.35], [-4.24, -2.58, 44.65], [-6.83, 2.41, 43.74], [-5.9, -2.36, 43.93], [-7.62, 1.23, 42.73], [-6.93, -3.28, 42.88], [-6.5, 3.42, 42.35], [-5.49, -1.15, 42.65], [-1.76, 7.22, 41.82], [-5.32, 4.17, 41.78], [-2.38, 8.54, 41.28], [-5.91, 5.49, 41.28], [-7.34, -4.16, 40.56], [-3.82, -1.11, 40.56], [-0.2, 0.36, 39.9], [-3.73, -2.7, 39.9], [-7.46, 3.08, 39.24], [-6.58, -1.5, 39.24], [-1.21, 0.12, 38.49], [-4.74, -2.94, 38.49], [-6.92, 2.3, 38.04], [-6.04, -2.29, 38.04], [-7.87, 1.19, 37.58], [-6.98, -3.39, 37.58], [-6.73, 3.25, 36.87], [-5.85, -1.33, 36.87], [-1.86, 7.17, 36.2], [-5.39, 4.11, 36.2], [-0.6, -0.48, 35.53], [-4.12, -3.53, 35.53], [-7.33, -4.27, 34.79], [-3.8, -1.22, 34.79], [-0.19, 0.38, 34.34], [-3.71, -2.67, 34.34], [-7.58, 3.17, 33.88], [-6.69, -1.41, 33.88], [-1.11, 0.07, 33.16], [-4.63, -2.98, 33.16], [-6.94, 2.32, 32.49], [-6.05, -2.26, 32.49], [-8.0, 1.13, 31.83], [-7.11, -3.45, 31.83], [-6.64, 3.32, 31.09], [-5.76, -1.27, 31.09], [-1.9, 7.18, 30.64], [-5.39, 4.06, 30.61], [-2.4, 8.54, 30.2], [-5.81, 5.43, 30.05], [-7.37, -4.19, 29.5], [-3.77, -1.16, 29.46], [-0.35, 0.35, 28.78], [-3.49, -2.7, 28.77], [-7.57, 3.04, 28.22], [-6.34, -1.61, 28.27], [-1.43, -0.13, 27.52], [-4.58, -3.07, 27.25], [-7.11, 2.37, 26.93], [-6.1, -2.56, 27.11], [-8.13, 1.46, 26.3], [-7.02, -3.78, 27.09], [-6.83, 3.55, 25.93], [-6.4, -1.99, 25.74], [-5.71, 4.85, 26.0], [-4.84, 0.22, 46.22], [-4.59, 1.9, 46.67], [-1.45, 6.26, 46.93], [-4.1, 4.2, 45.42], [-7.87, 1.39, 45.11], [-4.19, 2.66, 45.32], [-7.83, -0.12, 45.55], [-2.8, 2.21, 44.86], [-3.7, 7.06, 45.55], [-5.23, 1.99, 44.35], [-1.6, 5.06, 44.65], [-2.43, 0.89, 43.74], [-3.26, 5.28, 43.93], [-3.21, -0.3, 42.73], [-4.28, 4.36, 42.88], [-2.09, 1.89, 42.35], [-2.85, 6.49, 42.65], [-4.41, -0.42, 41.82], [-0.91, 2.64, 41.78], [-5.03, 0.91, 41.28], [-1.5, 3.96, 41.28], [-4.7, 3.48, 40.56], [-8.23, 0.42, 40.56], [-4.61, 1.88, 39.9], [-1.09, 4.94, 39.9], [-3.05, 1.56, 39.24], [-3.93, 6.14, 39.24], [-5.62, 1.64, 38.49], [-2.09, 4.7, 38.49], [-2.51, 0.77, 38.04], [-3.39, 5.35, 38.04], [-3.46, -0.34, 37.58], [-4.34, 4.24, 37.58], [-2.32, 1.72, 36.87], [-3.21, 6.3, 36.87], [-4.51, -0.47, 36.2], [-0.98, 2.59, 36.2], [-5.01, 1.05, 35.53], [-1.48, 4.1, 35.53], [-4.68, 3.36, 34.79], [-8.21, 0.31, 34.79], [-4.6, 1.91, 34.34], [-1.07, 4.96, 34.34], [-3.17, 1.65, 33.88], [-4.05, 6.23, 33.88], [-5.52, 1.6, 33.16], [-1.99, 4.65, 33.16], [-2.53, 0.8, 32.49], [-3.41, 5.38, 32.49], [-3.59, -0.39, 31.83], [-4.47, 4.19, 31.83], [-2.23, 1.79, 31.09], [-3.11, 6.37, 31.09], [-4.52, -0.49, 30.62], [-1.02, 2.59, 30.66], [-5.01, 0.84, 30.06], [-1.47, 3.97, 30.19], [-4.69, 3.37, 29.44], [-8.21, 0.43, 29.45], [-4.69, 1.82, 28.63], [-7.97, -1.17, 28.87], [-3.18, 1.55, 27.85], [-3.71, 6.23, 27.98], [-5.82, 1.64, 27.28], [-1.85, 4.68, 27.38], [-2.63, 0.53, 26.81], [-3.15, 5.32, 26.88], [-3.61, -0.45, 26.27], [-4.22, 4.22, 26.65], [-2.01, 1.43, 25.67], [-3.02, 5.99, 25.52], [-0.81, 2.74, 25.54]], "relaxed_positions_A": [[-5.29, -1.02, 6.83], [-3.53, -2.04, 7.41], [-5.3, -3.06, 9.19], [-3.53, -2.04, 10.98], [-5.3, -1.02, 11.49], [-3.53, -2.04, 13.13], [-5.29, -1.02, 13.65], [-5.29, -3.05, 15.44], [-5.29, -1.02, 17.23], [-3.53, -2.04, 17.76], [-5.28, -1.03, 19.38], [-3.52, -2.04, 19.89], [-5.24, -3.1, 21.69], [-3.48, -1.91, 23.5], [-5.2, -0.94, 23.81], [-7.06, 2.04, 6.83], [-5.3, 1.02, 7.41], [-7.06, -0.0, 9.19], [-5.29, 1.02, 10.98], [-7.06, 2.04, 11.49], [-5.29, 1.02, 13.13], [-7.05, 2.04, 13.65], [-7.05, 0.0, 15.44], [-7.05, 2.04, 17.23], [-5.29, 1.02, 17.76], [-7.06, 2.02, 19.39], [-5.3, 1.01, 19.89], [-7.1, -0.07, 21.68], [-5.37, 1.02, 23.33], [-7.11, 1.98, 23.89], [-3.53, 2.04, 6.83], [-1.77, 1.02, 7.41], [-3.53, -0.0, 9.19], [-1.77, 1.02, 10.98], [-3.53, 2.04, 11.49], [-1.76, 1.02, 13.13], [-3.53, 2.04, 13.65], [-3.53, 0.0, 15.44], [-3.53, 2.04, 17.23], [-1.76, 1.02, 17.76], [-3.54, 2.04, 19.38], [-1.75, 1.01, 19.89], [-3.5, 0.0, 21.63], [-1.91, 1.05, 23.47], [-3.72, 2.05, 23.88], [-5.29, 5.09, 6.83], [-3.53, 4.07, 7.41], [-5.3, 3.05, 9.19], [-3.53, 4.07, 10.98], [-5.3, 5.09, 11.49], [-3.53, 4.07, 13.13], [-5.29, 5.09, 13.65], [-5.29, 3.05, 15.44], [-5.29, 5.09, 17.23], [-3.53, 4.07, 17.76], [-5.27, 5.11, 19.39], [-3.53, 4.07, 19.9], [-5.32, 3.1, 21.67], [-3.39, 3.94, 23.49], [-5.58, 5.27, 24.32], [-7.06, -4.07, 6.83], [-7.06, 4.07, 7.41], [-0.0, -0.0, 9.19], [-7.06, 4.07, 10.98], [-7.06, -4.07, 11.49], [-7.05, 4.07, 13.13], [-7.05, -4.07, 13.65], [0.0, 0.0, 15.44], [-7.05, -4.07, 17.23], [-7.05, 4.07, 17.76], [-7.05, -4.06, 19.36], [-7.07, 4.07, 19.89], [-0.03, 0.03, 21.66], [-7.14, 3.94, 23.41], [-7.02, -4.15, 24.12], [-1.77, 5.09, 6.83], [-7.06, -2.04, 7.41], [-1.77, 3.05, 9.19], [-7.06, -2.04, 10.98], [-1.77, 5.09, 11.49], [-7.05, -2.04, 13.13], [-1.76, 5.09, 13.65], [-1.76, 3.05, 15.44], [-1.76, 5.09, 17.23], [-7.05, -2.04, 17.76], [-1.78, 5.1, 19.39], [-7.06, -2.03, 19.88], [-1.75, 3.05, 21.66], [-6.83, -2.03, 23.35], [-1.61, 3.94, 24.46], [-1.77, -1.02, 6.83], [-1.77, 7.13, 7.41], [-3.53, 6.11, 9.19], [-1.77, 7.13, 10.98], [-1.77, -1.02, 11.49], [-1.76, 7.13, 13.13], [-1.76, -1.02, 13.65], [-3.53, 6.11, 15.44], [-1.76, -1.02, 17.23], [-1.76, 7.13, 17.76], [-1.76, -1.05, 19.4], [-1.76, 7.13, 19.96], [-3.46, 6.07, 21.93], [-1.87, 7.33, 24.39], [-1.79, -0.85, 24.08], [-2.19, 7.88, 46.23], [-0.18, 0.4, 46.68], [-4.09, -1.35, 46.94], [-6.74, -3.41, 45.43], [-3.46, -0.11, 45.12], [-6.84, -4.96, 45.33], [-3.42, -1.62, 45.56], [-7.2, 3.76, 44.87], [-6.34, -0.56, 45.56], [-0.81, 0.48, 44.36], [-4.24, -2.55, 44.66], [-6.83, 2.44, 43.75], [-5.9, -2.33, 43.94], [-7.62, 1.25, 42.74], [-6.92, -3.25, 42.89], [-6.5, 3.44, 42.36], [-5.49, -1.12, 42.66], [-1.76, 7.24, 41.83], [-5.32, 4.19, 41.79], [-2.38, 8.57, 41.29], [-5.91, 5.51, 41.29], [-7.34, -4.14, 40.57], [-3.81, -1.08, 40.57], [-0.2, 0.38, 39.91], [-3.73, -2.68, 39.91], [-7.46, 3.11, 39.24], [-6.57, -1.47, 39.24], [-1.2, 0.14, 38.5], [-4.73, -2.91, 38.5], [-6.92, 2.32, 38.05], [-6.04, -2.26, 38.05], [-7.86, 1.21, 37.59], [-6.98, -3.37, 37.59], [-6.73, 3.27, 36.87], [-5.85, -1.31, 36.87], [-1.86, 7.19, 36.21], [-5.39, 4.14, 36.21], [-0.59, -0.46, 35.54], [-4.12, -3.51, 35.54], [-7.32, -4.25, 34.8], [-3.8, -1.19, 34.8], [-0.18, 0.41, 34.35], [-3.71, -2.65, 34.35], [-7.57, 3.2, 33.89], [-6.69, -1.38, 33.89], [-1.1, 0.09, 33.17], [-4.63, -2.96, 33.17], [-6.93, 2.35, 32.5], [-6.05, -2.23, 32.5], [-7.99, 1.16, 31.83], [-7.11, -3.42, 31.83], [-6.64, 3.34, 31.1], [-5.75, -1.24, 31.1], [-1.89, 7.2, 30.65], [-5.39, 4.09, 30.61], [-2.39, 8.57, 30.22], [-5.81, 5.46, 30.06], [-7.35, -4.17, 29.51], [-3.77, -1.13, 29.47], [-0.32, 0.38, 28.78], [-3.5, -2.67, 28.76], [-7.55, 3.04, 28.23], [-6.36, -1.61, 28.28], [-1.42, -0.11, 27.54], [-4.59, -3.07, 27.27], [-7.1, 2.36, 26.94], [-6.11, -2.55, 27.11], [-8.11, 1.44, 26.3], [-7.02, -3.79, 27.1], [-6.82, 3.54, 25.94], [-6.41, -2.0, 25.74], [-5.72, 4.86, 26.0], [-4.84, 0.24, 46.23], [-4.59, 1.93, 46.68], [-1.45, 6.29, 46.94], [-4.1, 4.22, 45.43], [-7.87, 1.41, 45.12], [-4.19, 2.68, 45.33], [-7.83, -0.09, 45.56], [-2.79, 2.24, 44.87], [-3.69, 7.08, 45.56], [-5.22, 2.01, 44.36], [-1.59, 5.08, 44.66], [-2.42, 0.91, 43.75], [-3.25, 5.31, 43.94], [-3.21, -0.27, 42.74], [-4.28, 4.39, 42.89], [-2.09, 1.91, 42.36], [-2.84, 6.51, 42.66], [-4.41, -0.39, 41.83], [-0.91, 2.66, 41.79], [-5.02, 0.93, 41.29], [-1.5, 3.98, 41.29], [-4.69, 3.5, 40.57], [-8.22, 0.45, 40.57], [-4.61, 1.91, 39.91], [-1.08, 4.96, 39.91], [-3.05, 1.58, 39.24], [-3.93, 6.16, 39.24], [-5.61, 1.67, 38.5], [-2.09, 4.72, 38.5], [-2.51, 0.79, 38.05], [-3.39, 5.37, 38.05], [-3.45, -0.32, 37.59], [-4.33, 4.27, 37.59], [-2.32, 1.75, 36.87], [-3.2, 6.33, 36.87], [-4.51, -0.44, 36.21], [-0.98, 2.61, 36.21], [-5.0, 1.07, 35.54], [-1.47, 4.13, 35.54], [-4.68, 3.39, 34.8], [-8.21, 0.33, 34.8], [-4.59, 1.93, 34.35], [-1.06, 4.99, 34.35], [-3.16, 1.67, 33.89], [-4.04, 6.25, 33.89], [-5.51, 1.62, 33.17], [-1.98, 4.68, 33.17], [-2.52, 0.82, 32.5], [-3.4, 5.4, 32.5], [-3.58, -0.37, 31.83], [-4.46, 4.21, 31.83], [-2.23, 1.81, 31.1], [-3.11, 6.39, 31.1], [-4.52, -0.46, 30.62], [-1.01, 2.61, 30.66], [-5.01, 0.87, 30.07], [-1.47, 3.99, 30.19], [-4.69, 3.39, 29.45], [-8.21, 0.45, 29.46], [-4.67, 1.85, 28.64], [-7.97, -1.15, 28.86], [-3.14, 1.58, 27.9], [-3.72, 6.25, 28.01], [-5.79, 1.65, 27.3], [-1.87, 4.69, 27.4], [-2.62, 0.54, 26.85], [-3.16, 5.34, 26.89], [-3.62, -0.44, 26.36], [-4.24, 4.24, 26.67], [-2.01, 1.43, 25.69], [-3.04, 6.02, 25.54], [-0.82, 2.73, 25.54]], "largest_force_eV_per_A": 0.033}, "notes_on_the_results": {"warnings": ["Alone, the slab of AlPO₄ has states deep in its gap, as a face that isn't fully reconstructed does. Its bare levels, the dipole and the work may therefore be far from a real surface's, and so may the line-up where the crystals hardly bond.", "The joined cell has rearranged, moving an atom of O in Sc₂O₂S by 1.2 Å and an atom of Al in AlPO₄ by 1.2 Å, and another search could end elsewhere.", "Alone, the slab of AlPO₄ has rearranged, moving an atom of O by 2.2 Å. Its bare levels are that slab's, and the work is measured against it.", "The joined cell is the search's own, and wasn't started again from the lower bare film, so it may not be the lowest. A lower one would have a higher work, and could have another line-up and dipole.", "The comparison with measurements had each search's own bare slabs and joined cell, so it doesn't test a work that is found this way."]}, "run_times": ["structure search with the learned potential PET-MAD and D3 (249 atoms): 793 s on 16 vCPUs (AMD EPYC).", "r²SCAN+rVV10 potentials and edges of a bulk crystal in our DFT code, 2 runs (10 to 18 atoms): 5 to 7 s each on 16 vCPUs (AMD EPYC, Intel Xeon).", "HSE06 band edges of a bulk crystal in our DFT code, 2 runs (10 to 18 atoms): 10 to 13 s each on 16 vCPUs (AMD EPYC).", "r²SCAN+rVV10 relaxation of a slab in our DFT code, 3 runs (105 to 249 atoms): 88 to 584 s each on 16 vCPUs (Intel Xeon).", "r²SCAN+rVV10 single point of a slab in our DFT code (249 atoms): 243 s on 60 vCPUs (Intel Xeon).", "r²SCAN+rVV10 single point of a slab in our DFT code, 2 runs (105 to 144 atoms): 121 to 122 s each on 16 vCPUs (Intel Xeon).", "r²SCAN+rVV10 relaxation of the film that starts from the table's slab in our DFT code (144 atoms): 186 s on 16 vCPUs (Intel Xeon).", "r²SCAN+rVV10 single point of the film that starts from the table's slab in our DFT code (144 atoms): 147 s on 16 vCPUs (Intel Xeon).", "HSE06 band edges of Sc₂O₂S, at listed points and over the zone, in our DFT code (10 atoms): 13 s on 16 vCPUs (AMD EPYC).", "HSE06 band edges of AlPO₄, at listed points and over the zone, in our DFT code (18 atoms): 22 s on 16 vCPUs (AMD EPYC)."]}